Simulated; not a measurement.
{"reaction": "SiH(CH3)3 + F → SiH(CH2)(CH3)2 + HF", "what": "Abstraction in the gas: F takes H from C.", "about": "One reaction of two uncharged molecules in the gas. The first is a precursor for atomic layer or chemical vapour deposition, a fragment of one or the product of its earlier exchanges, and the other a co-reactant, etchant, by-product or radical that it may meet. Such reactions run where doses overlap, and are only analogues of those on a surface. The reaction was listed by rule, so the same pair may react faster in another way, and its molecules may never have been made. Each is taken as a monomer, though some, such as BH3 and many of Al's, dimerise. Formulas show which atoms are joined, and no multiple bonds.", "method": {"program": "PySCF 2.15.1, in Gaussian basis sets with density fitting. Elements beyond Kr have scalar-relativistic core potentials, and lighter ones no relativity.", "search": "The learned potential OrbMol-v2 searched each molecule's shapes, conformers and spins. It sought the path from random guesses with the bonds half made, and by drawing the free molecules together, and followed each saddle down on both sides. Isomers of one complex are taken to interconvert freely.", "structures": "The lowest few forms of each molecule and the lowest path's saddles were relaxed in ωB97X-D3(BJ), in def2-TZVP with def2-SVP on C and H. So were that path's intermediates, and the reactants' complex and the deepest one where the potential binds them by over 34 kJ/mol, in one whole spin. That functional also gave the harmonic vibrations (by finite differences), the dipoles, the Mayer bond orders and the Hirshfeld charges, whose free atoms are spherical, spin-restricted Hartree–Fock ones.", "energies": "Single points on those structures in def2-TZVPD, with no counterpoise correction. ωB97M-V is the main method, and each molecule has the spin that is lowest in it. Open shells are unrestricted, and so is a singlet saddle, pair's complex or molecule with a partly filled d shell, where ωB97X-D3(BJ) finds that lower. Those states were tested for stability only in that functional, from which the others start. The d⁰ molecules of Cr, Ru and Os were tested too, unless a doubt says otherwise, but are taken as open shells only where all four functionals prefer that by 8 kJ/mol or more, since exact exchange favours it. Other singlet molecules are restricted and untested. r²SCAN has no exact exchange, and usually puts barriers too low. Spin–orbit coupling is left out, but for the levels of free O, OH and halogen atoms, which are from separate first-order PBE0 runs in our DFT code.", "CCSD(T)": "On restricted Hartree–Fock orbitals with a frozen core, in def2-TZVPP, plus MP2's change on going to def2-QZVPP. It isn't extrapolated to a complete basis. Transition metals' outer s and p shells, and the d shells of Ga to Br and In to I, are correlated in these valence bases with no counterpoise correction, which overbinds their saddles and complexes (by up to 26 kJ/mol, or 39%, in a few tests in MP2).", "thermal_terms": "Ideal gases at 1 bar, of rigid rotors with unscaled harmonic vibrations, each in one conformer. The entropy of modes under about 100 cm⁻¹ is damped by Grimme's formula. All the methods share these terms.", "rates": "Transition-state theory from the free reactants over each saddle, with Eckart's tunnelling. That is in series with their meeting, as hard spheres 5 Å across, and with the products' parting, by detailed balance with such a meeting (or for a single product, with its falling apart at kT/h). They're forward rates, in the limit of high pressure, with any complex in a steady state. An error of 10 kJ/mol changes one eightfold at 300 °C. The shared entropies' error can be tenfold too, and isn't in the spread."}, "known_errors": ["Against measurements on small molecules, ωB97M-V missed three of our five marks. Its reaction enthalpies are off by 7 kJ/mol on average (8%) in 27 cases with no transition metal, which passed, and by 20 (24%) in 14 with one, which missed. Its 16 rates of abstraction are off threefold on average, which passed. Its 12 other rates are off twentyfold, and their changes between like cases by 106%, which missed. The worst are its only two of transition metals: Ti(NMe2)4 with NH3 is ten million times too slow, for no known reason, and Fe(CO)4 with H2, which changes spin, 20,000 times too fast. Its 20 activation energies are off by 7 kJ/mol (42%), which missed. In that order CCSD(T), which lacks that Ti case, is off by 6%, 16%, elevenfold, eightfold and 21%. Four more cases have no calculated rate. Nearly all the rates are of silanes and germanes, and none is of Mo, W, Ru, Rh or Ir, nor of an exchange between centres, a silylation, an addition to an oxo or a transfer of O.", "In 47 random cases with a rate, most of them small, a separate search from other random starts gave one over ten times higher in 1 (2%), by 300,000 times, and over ten times lower in 2.", "DFT refines only the potential's lowest saddle for a stage, unless that fails. "], "molecules": {"SiH(CH3)3": {"spin": "singlet", "reacting_bonds": ["C–H 1.10 Å, order 0.93"], "charges_e": ["C -0.24"], "dipole_D": 0.64, "symmetry_number": 3}, "F": {"spin": "doublet", "dipole_D": 0.0, "symmetry_number": 1}, "SiH(CH2)(CH3)2": {"spin": "doublet", "dipole_D": 0.62, "symmetry_number": 1}, "HF": {"spin": "singlet", "reacting_bonds": ["F–H 0.93 Å, order 0.97"], "charges_e": ["F -0.22"], "dipole_D": 1.9, "symmetry_number": 1}}, "reaction_enthalpy_at_298_K_kJ_mol": {"ωB97M-V": -136.5, "PW6B95-D3(BJ)": -136.9, "PBE0-D3(BJ)": -137.8, "r²SCAN-D4": -150.2, "CCSD(T)": -143.9, "range": "13.7 kJ/mol, 10% of their mean size", "signs": "agree"}, "of_which_zero_point_kJ_mol": -11.9, "reaction_entropy_at_298_K_J_mol_K": 33.5, "ωB97M-V_reaction_free_energy_at_1_bar_kJ_mol": {"100 °C": -148.8, "200 °C": -152.0, "300 °C": -155.3, "400 °C": -158.5}, "paths": [{"whole_spin": "doublet", "tries": 76, "path": "The lowest found. A lower one may exist.", "stages": [{"no_barrier": "On the potential the free reactants can fall together into the products' complex with no barrier. ωB97X-D3(BJ) single points at 18 places on that approach, from +2 to -130 kJ/mol over those molecules in their lowest spins, show none over 4 kJ/mol, though one between two of them wouldn't show, and that functional and basis tend to bind more than ωB97M-V does."}]}], "rates": {"no_saddle": "The methods enter only by the reaction's free energy, so their agreement says nothing of the rate's error.", "°C": [100, 200, 300, 400], "log10_rate_constant_cm3_per_molecule_and_s": {"hard spheres": [-9.2, -9.2, -9.2, -9.1]}, "ωB97M-V_log10_chance_per_collision": [0.0, 0.0, 0.0, 0.0], "ωB97M-V_limited_at_300_°C_by": "the reactants' meeting, so this is only a ceiling, and the need to line up can make the real rate far lower"}, "run_times": ["search over shapes, conformers and spins, with the learned potential OrbMol-v2, 3 runs (2 to 14 atoms): 12 to 17 s each on 4 vCPUs (AMD EPYC, Intel Xeon).", "ωB97X-D3(BJ) relaxations and vibrations, and single points in four functionals, in PySCF, 4 runs (1 to 14 atoms): 7 to 467 s each on 4 vCPUs (AMD EPYC, Intel Xeon).", "search for a reaction's path, with the learned potential OrbMol-v2 (15 atoms): 186 s on 16 vCPUs (Intel Xeon).", "ωB97X-D3(BJ) single points along a path, in PySCF (15 atoms): 505 s on 8 vCPUs (AMD EPYC).", "CCSD(T) in a triple-zeta basis, and MP2 in that and a quadruple-zeta one, in PySCF (14 atoms): 525 s on 8 vCPUs (Intel Xeon).", "CCSD(T) in a triple-zeta basis, and MP2 in that and a quadruple-zeta one, in PySCF, 2 runs (1 to 2 atoms): 4 to 5 s each on 4 vCPUs (AMD EPYC, Intel Xeon).", "CCSD(T) in a triple-zeta basis, and MP2 in that and a quadruple-zeta one, in PySCF (13 atoms): 1,046 s on 16 vCPUs (AMD EPYC)."]}